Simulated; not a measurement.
{"subject": "Diffusion of Al along the Σ19 (331)[1-10] symmetric tilt boundary of Cu (fcc)", "series": ["Solutes and the host's own atoms diffusing along the Σ19 (331)[1-10] symmetric tilt boundary of Cu (fcc), in which the moving element changes", "Diffusion of Al along grain boundaries of Cu (fcc), in which the boundary changes", "Diffusion of Al along the Σ19 (331)[1-10] symmetric tilt boundary of metals, in which the host changes"], "method": "Plane-wave PAW r²SCAN, at a cutoff of 450 eV, with no spin–orbit coupling, zero-point energy, tunnelling or entropy. The periodic cell has 224 sites and one defect, 10.1 Å from its images. Its size is fixed, as are the atoms at its second boundary, 11.7 Å away. The perfect crystal's cell has 108 sites, and meshes that are about as dense. A learned potential proposed the defect's forms and the hops between them, some of several atoms at once, within about 4.5 Å of the boundary. An optimiser of ours then relaxed on r²SCAN's forces the forms that might be lowest, and the forms and saddles of the lowest routes, aiming at 0.03 eV/Å, on 4 k-points and with a Gaussian smearing of 0.25 eV. Those runs had no spin. Hops in which atoms pass from site to site in a ring round the cell were left out. Each relaxed hop was traced from end to end, in steps that move no atom by more than about 1 Å, so a short one may have no points but its ends and its top. No frequencies were calculated. Each energy is a single point on 24 k-points, with a search for lower electronic states, extrapolated from a smearing of 0.15 eV. There the program solves a few k-points and interpolates to the rest, and the search's trials take a coarser mesh. The other methods are such single points on r²SCAN's deciding structures, on 24 k-points, scaled to their own volume of Cu: PBEsol (360 eV, lengths × 0.9964) and RPBE (360 eV, lengths × 1.0269). Lengths, charges and moments are r²SCAN's. A route is a chain of hops that carries Al on without end, at least partly along the named direction, and its migration barrier is its highest point over that defect's lowest form. A guest and its vacancy or extra atom travel together, within about half the cell's width, so routes on which they part are left out. Each activation energy counts from the lowest state in its own cell, so where the boundary binds the mover it can have a higher one than the crystal and still carry more. An activation energy adds the cost of forming that defect from the lowest state of Al in the same cell, with the host's atoms taken from or given to the perfect crystal.", "known_errors": "In random cases without a gap, a second search, twice as hard and on another potential, changed the easiest direction's value by 0.03 eV on average (2% of the mean value), and by over 0.1 eV in 4 of 32, and the other direction's by 0.02 eV on average (1% of the mean value), and by over 0.1 eV in 3 of 32. In tests, mostly of metals' grain boundaries, a new search in a cell of about twice the area changed the easiest direction's value by 0.15 eV on average (8% of the mean value), and by over 0.1 eV in 7 of 12, and the other direction's by 0.13 eV on average (6% of the mean value), and by over 0.1 eV in 3 of 11. One ordered boundary or interface at 0 K isn't a real one, which is more disordered and has many routes.", "lab_check": "This sort missed its lab check, of activation energies in metals. Differences between guests in one metal were off by 0.41 eV, or 148% of their measured size. Differences between metals' self-diffusion were off by 0.50 eV, or 54% of their measured size. Most guests' measurements are of the triple product, which includes segregation, and were compared with the route's top over the guest in the perfect crystal. The median of three of our higher-energy boundaries stood for a polycrystal. Each was taken in its easiest direction, though a real polycrystal needs the harder ones too.", "clean_boundary": {"method": "r²SCAN", "crystal": "fcc", "sigma": 19, "disorientation_deg": 26.53, "energy_J_m2": 0.893, "excess_volume_A": 0.22, "work_of_separation_J_m2": 2.73, "roomiest_hole_radius_A": 2.01, "roomiest_hole_radius_in_the_bulk_A": 1.79, "repeat_in_coincidence_cells": 2, "found_by": "A search of 4,883 trials on interatomic potentials, ranked by the learned PET-MAD, varied the grains' slide, the boundary's number of atoms and its repeat, at the crystal's composition. r²SCAN relaxed the lowest candidates, and this is the lowest of those that ended soundly, or the simplest that ties with it. Another form lies within 3% of its energy."}, "in_the_perfect_crystal": [{"defect": "Al on a site", "searched": {"PET-MAD": {"starts": 5, "forms": 1}, "r²SCAN": {"forms": 1}}, "forms": [{"form": "A", "Al": {"neighbours_A": {"Cu": [2.54, 2.54, 2.54, 2.54, 2.54, 2.54, 2.54, 2.55, 2.55, 2.55, 2.55, 2.55]}, "next_atom_beyond_those_A": 3.58, "Voronoi_volume_A3": 11.7, "from_the_nearest_Cu_site_A": 0.0, "Bader_charge_e": 1.75}, "over_the_lowest_form_eV": {"r²SCAN": 0.0}}], "lowest_form_over_the_lowest_state_of_Al_here_eV": {"r²SCAN": 0.0, "PBEsol": 0.0, "RPBE": 0.0}}, {"defect": "Al in place of Cu, with one Cu vacancy", "searched": {"PET-MAD": {"starts": 20, "forms": 8, "paths": 22}, "r²SCAN": {"forms": 8, "paths": 2, "further_tops_looked_at": 5}}, "forms": [{"form": "A", "Al": {"neighbours_A": {"Cu": [2.51, 2.51, 2.51, 2.51, 2.53, 2.53, 2.57, 2.57, 2.57, 2.57, 2.6]}, "next_atom_beyond_those_A": 3.49, "Voronoi_volume_A3": 12.6, "from_the_nearest_Cu_site_A": 0.07, "Bader_charge_e": 1.7}, "emptiest_Cu_site_before_it_was_emptied": {"neighbours_A": {"Cu": [2.53, 2.53, 2.53, 2.53, 2.53, 2.53, 2.53, 2.53, 2.53, 2.53, 2.53, 2.53]}, "next_atom_beyond_those_A": 3.58, "Voronoi_volume_A3": 11.4}, "nearest_atom_to_that_site_now_A": 2.46, "Al_to_that_A": 2.46, "over_the_lowest_form_eV": {"r²SCAN": 0.0}}, {"form": "B", "Al": {"neighbours_A": {"Cu": [2.54, 2.54, 2.54, 2.54, 2.54, 2.54, 2.54, 2.54, 2.55, 2.55, 2.55, 2.55]}, "next_atom_beyond_those_A": 3.58, "Voronoi_volume_A3": 11.6, "from_the_nearest_Cu_site_A": 0.02, "Bader_charge_e": 1.76}, "emptiest_Cu_site_before_it_was_emptied": {"neighbours_A": {"Cu": [2.53, 2.53, 2.53, 2.53, 2.53, 2.53, 2.53, 2.53, 2.53, 2.53, 2.53, 2.53]}, "next_atom_beyond_those_A": 3.58, "Voronoi_volume_A3": 11.4}, "nearest_atom_to_that_site_now_A": 2.49, "Al_to_that_A": 3.56, "over_the_lowest_form_eV": {"r²SCAN": 0.02}}], "lowest_form_over_the_lowest_state_of_Al_here_eV": {"r²SCAN": 1.13, "PBEsol": 1.2, "RPBE": 0.98}, "main_hops": [{"hop": 1, "between_forms": ["A", "A"], "atoms_that_move_A": [["Al", 2.38]], "Al_at_the_top": {"neighbours_A": {"Cu": [2.35, 2.35, 2.35, 2.35, 2.73, 2.73, 2.73, 2.73]}, "next_atom_beyond_those_A": 3.31, "Voronoi_volume_A3": 14.5, "Bader_charge_e": 1.72}, "top_over_its_two_ends_eV": {"r²SCAN": [0.68, 0.68]}, "top_over_the_lowest_form_eV": {"r²SCAN": 0.68}}, {"hop": 2, "between_forms": ["A", "B"], "atoms_that_move_A": [["Cu", 2.46]], "Cu_at_the_top": {"neighbours_A": {"Cu": [2.33, 2.34, 2.35, 2.35, 2.7, 2.72, 2.74], "Al": [2.7]}, "next_atom_beyond_those_A": 3.3, "Voronoi_volume_A3": 14.4, "Bader_charge_e": 0.02}, "top_over_its_two_ends_eV": {"r²SCAN": [0.76, 0.74]}, "top_over_the_lowest_form_eV": {"r²SCAN": 0.76}}], "lowest_route_in_any_direction": {"hops_in_a_repeat": 7, "repeat_A": 2.53, "highest_hop": 2, "migration_barrier_eV": {"r²SCAN": 0.76, "PBEsol": 0.78, "RPBE": 0.65}}}, {"defect": "Al as an interstitial, or on a site beside an interstitial Cu atom", "not_calculated": "The learned potential put this defect's forms, and any routes that it found, over 1 eV above another's."}], "at_the_boundary": [{"defect": "Al on a site", "searched": {"PET-MAD": {"starts": 27, "forms": 11}, "r²SCAN": {"forms": 5}}, "forms": [{"form": "A", "Al": {"height_A": 2.29, "neighbours_A": {"Cu": [2.54, 2.54, 2.58, 2.58, 2.58, 2.58, 2.63, 2.63, 2.64, 2.65, 2.71, 2.71, 2.72]}, "next_atom_beyond_those_A": 3.65, "Voronoi_volume_A3": 12.4, "from_the_nearest_Cu_site_A": 0.03, "Bader_charge_e": 1.58}, "over_the_lowest_form_eV": {"r²SCAN": 0.0}}], "lowest_form_over_the_lowest_state_of_Al_here_eV": {"r²SCAN": 0.0, "PBEsol": 0.0, "RPBE": 0.0}}, {"defect": "Al in place of Cu, with one Cu vacancy", "searched": {"PET-MAD": {"starts": 263, "forms": 251, "paths": 491}, "r²SCAN": {"forms": 19, "paths": 16, "further_tops_looked_at": 31}}, "forms": [{"form": "A", "Al": {"height_A": 0.72, "neighbours_A": {"Cu": [2.66, 2.66, 2.69, 2.71, 2.71, 2.74, 2.74, 2.74, 2.75, 2.79, 2.8]}, "next_atom_beyond_those_A": 3.31, "Voronoi_volume_A3": 15.7, "from_the_nearest_Cu_site_A": 1.12, "Bader_charge_e": 1.22}, "emptiest_Cu_site_before_it_was_emptied": {"height_A": 0.04, "neighbours_A": {"Cu": [2.39, 2.48, 2.51, 2.51, 2.51, 2.51, 2.53, 2.53, 2.73, 2.73, 2.73]}, "next_atom_beyond_those_A": 3.34, "Voronoi_volume_A3": 12.4}, "nearest_atom_to_that_site_now_A": 1.36, "Al_to_that_A": 1.36, "over_the_lowest_form_eV": {"r²SCAN": 0.0}}, {"form": "B", "Al": {"height_A": 2.26, "neighbours_A": {"Cu": [2.52, 2.53, 2.56, 2.57, 2.58, 2.59, 2.64, 2.64, 2.66, 2.67, 2.69, 2.71]}, "next_atom_beyond_those_A": 3.55, "Voronoi_volume_A3": 13.0, "from_the_nearest_Cu_site_A": 0.06, "Bader_charge_e": 1.55}, "emptiest_Cu_site_before_it_was_emptied": {"height_A": 0.92, "neighbours_A": {"Cu": [2.42, 2.42, 2.44, 2.44, 2.44, 2.48, 2.53, 2.53, 2.56, 2.56]}, "next_atom_beyond_those_A": 3.12, "Voronoi_volume_A3": 11.9}, "nearest_atom_to_that_site_now_A": 2.31, "Al_to_that_A": 2.5, "over_the_lowest_form_eV": {"r²SCAN": 0.09}}, {"form": "C", "Al": {"height_A": 1.57, "neighbours_A": {"Cu": [2.41, 2.48, 2.52, 2.53, 2.54, 2.57, 2.58, 2.62, 2.62, 2.72]}, "next_atom_beyond_those_A": 3.26, "Voronoi_volume_A3": 13.8, "from_the_nearest_Cu_site_A": 0.26, "Bader_charge_e": 1.63}, "emptiest_Cu_site_before_it_was_emptied": {"height_A": 0.92, "neighbours_A": {"Cu": [2.42, 2.42, 2.44, 2.44, 2.44, 2.48, 2.53, 2.53, 2.56, 2.56]}, "next_atom_beyond_those_A": 3.12, "Voronoi_volume_A3": 11.9}, "nearest_atom_to_that_site_now_A": 2.22, "Al_to_that_A": 2.22, "over_the_lowest_form_eV": {"r²SCAN": 0.17}}, {"form": "D", "Al": {"height_A": 0.06, "neighbours_A": {"Cu": [2.44, 2.48, 2.49, 2.54, 2.55, 2.63, 2.63, 2.63, 2.64, 2.74]}, "next_atom_beyond_those_A": 3.39, "Voronoi_volume_A3": 13.7, "from_the_nearest_Cu_site_A": 0.19, "Bader_charge_e": 1.54}, "emptiest_Cu_site_before_it_was_emptied": {"height_A": 0.92, "neighbours_A": {"Cu": [2.42, 2.42, 2.44, 2.44, 2.44, 2.48, 2.53, 2.53, 2.56, 2.56]}, "next_atom_beyond_those_A": 3.12, "Voronoi_volume_A3": 11.9}, "nearest_atom_to_that_site_now_A": 2.3, "Al_to_that_A": 2.3, "over_the_lowest_form_eV": {"r²SCAN": 0.19}}, {"form": "E", "Al": {"height_A": 0.91, "neighbours_A": {"Cu": [2.4, 2.41, 2.48, 2.52, 2.52, 2.53, 2.54, 2.54, 2.55]}, "next_atom_beyond_those_A": 3.18, "Voronoi_volume_A3": 13.4, "from_the_nearest_Cu_site_A": 0.16, "Bader_charge_e": 1.73}, "emptiest_Cu_site_before_it_was_emptied": {"height_A": 0.04, "neighbours_A": {"Cu": [2.39, 2.48, 2.51, 2.51, 2.51, 2.51, 2.53, 2.53, 2.73, 2.73, 2.73]}, "next_atom_beyond_those_A": 3.34, "Voronoi_volume_A3": 12.4}, "nearest_atom_to_that_site_now_A": 2.08, "Al_to_that_A": 2.33, "over_the_lowest_form_eV": {"r²SCAN": 0.21}}, {"form": "F", "Al": {"height_A": 1.71, "neighbours_A": {"Cu": [2.45, 2.45, 2.48, 2.48, 2.51, 2.52, 2.53, 2.53, 2.59, 2.59, 2.59]}, "next_atom_beyond_those_A": 3.23, "Voronoi_volume_A3": 11.9, "from_the_nearest_Cu_site_A": 0.06, "Bader_charge_e": 1.77}, "emptiest_Cu_site_before_it_was_emptied": {"height_A": 1.1, "neighbours_A": {"Cu": [2.42, 2.42, 2.44, 2.44, 2.47, 2.47, 2.48, 2.51, 2.51, 2.53, 2.53]}, "next_atom_beyond_those_A": 3.27, "Voronoi_volume_A3": 11.2}, "nearest_atom_to_that_site_now_A": 2.31, "Al_to_that_A": 3.66, "over_the_lowest_form_eV": {"r²SCAN": 0.25}}, {"form": "G", "Al": {"height_A": 0.88, "neighbours_A": {"Cu": [2.43, 2.43, 2.44, 2.45, 2.47, 2.52, 2.54, 2.55, 2.62, 2.63]}, "next_atom_beyond_those_A": 3.08, "Voronoi_volume_A3": 12.2, "from_the_nearest_Cu_site_A": 0.09, "Bader_charge_e": 1.75}, "emptiest_Cu_site_before_it_was_emptied": {"height_A": 0.04, "neighbours_A": {"Cu": [2.39, 2.48, 2.51, 2.51, 2.51, 2.51, 2.53, 2.53, 2.73, 2.73, 2.73]}, "next_atom_beyond_those_A": 3.34, "Voronoi_volume_A3": 12.4}, "nearest_atom_to_that_site_now_A": 2.08, "Al_to_that_A": 4.12, "over_the_lowest_form_eV": {"r²SCAN": 0.28}}, {"form": "H", "Al": {"height_A": 1.69, "neighbours_A": {"Cu": [2.46, 2.46, 2.48, 2.49, 2.51, 2.52, 2.54, 2.56, 2.63, 2.63, 2.63]}, "next_atom_beyond_those_A": 3.13, "Voronoi_volume_A3": 12.1, "from_the_nearest_Cu_site_A": 0.08, "Bader_charge_e": 1.74}, "emptiest_Cu_site_before_it_was_emptied": {"height_A": 1.73, "neighbours_A": {"Cu": [2.39, 2.47, 2.47, 2.5, 2.53, 2.53, 2.53, 2.53, 2.56, 2.56]}, "next_atom_beyond_those_A": 3.12, "Voronoi_volume_A3": 12.4}, "nearest_atom_to_that_site_now_A": 2.02, "Al_to_that_A": 3.66, "over_the_lowest_form_eV": {"r²SCAN": 0.29}}, {"form": "I", "Al": {"height_A": 0.92, "neighbours_A": {"Cu": [2.42, 2.43, 2.45, 2.45, 2.46, 2.5, 2.54, 2.54, 2.58, 2.58, 2.99]}, "next_atom_beyond_those_A": 3.51, "Voronoi_volume_A3": 12.0, "from_the_nearest_Cu_site_A": 0.03, "Bader_charge_e": 1.75}, "emptiest_Cu_site_before_it_was_emptied": {"height_A": 0.04, "neighbours_A": {"Cu": [2.39, 2.48, 2.51, 2.51, 2.51, 2.51, 2.53, 2.53, 2.73, 2.73, 2.73]}, "next_atom_beyond_those_A": 3.34, "Voronoi_volume_A3": 12.4}, "nearest_atom_to_that_site_now_A": 2.11, "Al_to_that_A": 3.32, "over_the_lowest_form_eV": {"r²SCAN": 0.29}}, {"form": "J", "Al": {"height_A": 0.85, "neighbours_A": {"Cu": [2.38, 2.42, 2.47, 2.47, 2.5, 2.65, 2.69, 2.71, 2.85, 2.87, 2.9]}, "next_atom_beyond_those_A": 3.41, "Voronoi_volume_A3": 14.0, "from_the_nearest_Cu_site_A": 0.39, "Bader_charge_e": 1.64}, "emptiest_Cu_site_before_it_was_emptied": {"height_A": 1.76, "neighbours_A": {"Cu": [2.44, 2.44, 2.46, 2.46, 2.51, 2.51, 2.53, 2.53, 2.56, 2.56, 2.56]}, "next_atom_beyond_those_A": 3.27, "Voronoi_volume_A3": 11.7}, "nearest_atom_to_that_site_now_A": 2.12, "Al_to_that_A": 2.12, "over_the_lowest_form_eV": {"r²SCAN": 0.31}}], "lowest_form_over_the_lowest_state_of_Al_here_eV": {"r²SCAN": 0.74, "PBEsol": 0.69, "RPBE": 0.64}, "main_hops": [{"hop": 1, "between_forms": ["C", "J"], "atoms_that_move_A": [["Al", 1.89]], "Al_at_the_top": {"height_A": 0.84, "neighbours_A": {"Cu": [2.39, 2.4, 2.49, 2.52, 2.57, 2.69, 2.8, 2.81]}, "next_atom_beyond_those_A": 3.14, "Voronoi_volume_A3": 14.9, "Bader_charge_e": 1.6}, "top_over_its_two_ends_eV": {"r²SCAN": [0.21, 0.07]}, "top_over_the_lowest_form_eV": {"r²SCAN": 0.38}}, {"hop": 2, "between_forms": ["D", "E"], "atoms_that_move_A": [["Al", 2.15]], "Al_at_the_top": {"height_A": 0.62, "neighbours_A": {"Cu": [2.38, 2.38, 2.39, 2.4, 2.61, 2.7, 2.7, 2.74, 2.75, 3.0]}, "next_atom_beyond_those_A": 3.33, "Voronoi_volume_A3": 14.0, "Bader_charge_e": 1.63}, "top_over_its_two_ends_eV": {"r²SCAN": [0.25, 0.22]}, "top_over_the_lowest_form_eV": {"r²SCAN": 0.43}}, {"hop": 3, "between_forms": ["C", "F"], "atoms_that_move_A": [["Cu", 2.19]], "Cu_at_the_top": {"height_A": 0.05, "neighbours_A": {"Cu": [2.45, 2.45, 2.51, 2.52, 2.65, 2.67, 2.81, 3.06], "Al": [2.53]}, "next_atom_beyond_those_A": 3.12, "Voronoi_volume_A3": 14.4, "Bader_charge_e": -0.06}, "top_over_its_two_ends_eV": {"r²SCAN": [0.34, 0.26]}, "top_over_the_lowest_form_eV": {"r²SCAN": 0.51}}, {"hop": 4, "between_forms": ["G", "J"], "atoms_that_move_A": [["Cu", 2.35]], "Cu_at_the_top": {"height_A": 0.82, "neighbours_A": {"Cu": [2.39, 2.45, 2.52, 2.53, 2.58, 2.66, 2.79], "Al": [2.6]}, "next_atom_beyond_those_A": 3.03, "Voronoi_volume_A3": 14.6, "Bader_charge_e": -0.05}, "top_over_its_two_ends_eV": {"r²SCAN": [0.23, 0.2]}, "top_over_the_lowest_form_eV": {"r²SCAN": 0.51}}, {"hop": 5, "between_forms": ["I", "G"], "atoms_that_move_A": [["Cu", 2.44]], "Cu_at_the_top": {"height_A": 0.1, "neighbours_A": {"Cu": [2.39, 2.39, 2.48, 2.49, 2.49, 2.59, 2.6]}, "next_atom_beyond_those_A": 3.15, "Voronoi_volume_A3": 14.9, "Bader_charge_e": 0.07}, "top_over_its_two_ends_eV": {"r²SCAN": [0.23, 0.23]}, "top_over_the_lowest_form_eV": {"r²SCAN": 0.52}}, {"hop": 6, "between_forms": ["one that isn't listed", "one that isn't listed"], "atoms_that_move_A": [["Cu", 2.5]], "Cu_at_the_top": {"height_A": 0.78, "neighbours_A": {"Al": [2.46], "Cu": [2.5, 2.52, 2.57, 2.57, 2.6, 2.72, 2.79, 2.94]}, "next_atom_beyond_those_A": 3.11, "Voronoi_volume_A3": 14.8, "Bader_charge_e": -0.13}, "top_over_the_lowest_form_eV": {"r²SCAN": 0.53}}, {"hop": 7, "between_forms": ["one that isn't listed", "one that isn't listed"], "atoms_that_move_A": [["Cu", 2.21], ["Cu", 1.37]], "Cu_at_the_top": {"height_A": 1.15, "neighbours_A": {"Cu": [2.36, 2.37, 2.4, 2.43, 2.71, 2.72], "Al": [2.52]}, "next_atom_beyond_those_A": 2.98, "Voronoi_volume_A3": 14.1, "Bader_charge_e": -0.11}, "top_over_the_lowest_form_eV": {"r²SCAN": 0.56}}, {"hop": 8, "between_forms": ["one that isn't listed", "one that isn't listed"], "atoms_that_move_A": [["Cu", 2.29], ["Cu", 1.02]], "Cu_at_the_top": {"height_A": 0.67, "neighbours_A": {"Cu": [2.35, 2.36, 2.37, 2.43, 2.5, 2.56, 2.74, 2.93], "Al": [2.48]}, "next_atom_beyond_those_A": 3.04, "Voronoi_volume_A3": 12.9, "Bader_charge_e": -0.18}, "top_over_the_lowest_form_eV": {"r²SCAN": 0.56}}, {"hop": 9, "between_forms": ["F", "H"], "atoms_that_move_A": [["Cu", 2.28]], "Cu_at_the_top": {"height_A": 1.05, "neighbours_A": {"Cu": [2.35, 2.4, 2.42, 2.45, 2.53, 2.67, 2.83]}, "next_atom_beyond_those_A": 3.01, "Voronoi_volume_A3": 14.3, "Bader_charge_e": 0.06}, "top_over_its_two_ends_eV": {"r²SCAN": [0.32, 0.29]}, "top_over_the_lowest_form_eV": {"r²SCAN": 0.57}}], "lowest_route_along_[1-10]": {"hops_in_a_repeat": 8, "repeat_A": {"[1-10]": 2.53, "[11-6]": 0.0}, "highest_hop": 5, "migration_barrier_eV": {"r²SCAN": 0.52, "PBEsol": 0.64, "RPBE": 0.38}}, "lowest_route_along_[11-6]": {"hops_in_a_repeat": 28, "repeat_A": {"[1-10]": 5.06, "[11-6]": 11.02}, "highest_hop": 9, "migration_barrier_eV": {"r²SCAN": 0.57, "PBEsol": 0.66, "RPBE": 0.44}}}, {"defect": "Al as an interstitial, or on a site beside an interstitial Cu atom", "searched": {"PET-MAD": {"starts": 178, "forms": 42, "paths": 556}, "r²SCAN": {"forms": 11, "paths": 8, "further_tops_looked_at": 7}}, "forms": [{"form": "A", "Al": {"height_A": 2.29, "neighbours_A": {"Cu": [2.53, 2.55, 2.55, 2.6, 2.6, 2.61, 2.62, 2.63, 2.64, 2.68, 2.7, 2.71, 2.71]}, "next_atom_beyond_those_A": 3.64, "Voronoi_volume_A3": 12.4, "from_the_nearest_Cu_site_A": 0.08, "Bader_charge_e": 1.57}, "Cu_atom_farthest_off_a_site": {"height_A": 0.08, "neighbours_A": {"Cu": [2.23, 2.26, 2.3, 2.3, 2.33, 2.34, 2.38, 2.43]}, "next_atom_beyond_those_A": 2.88, "Voronoi_volume_A3": 10.6, "from_the_nearest_Cu_site_A": 1.92}, "Al_to_that_A": 4.27, "host_atoms_well_off_their_sites": 1, "over_the_lowest_form_eV": {"r²SCAN": 0.0}}, {"form": "B", "Al": {"height_A": 2.3, "neighbours_A": {"Cu": [2.55, 2.56, 2.57, 2.58, 2.62, 2.62, 2.63, 2.64, 2.69, 2.69, 2.7, 2.7, 2.72]}, "next_atom_beyond_those_A": 3.26, "Voronoi_volume_A3": 12.6, "from_the_nearest_Cu_site_A": 0.08, "Bader_charge_e": 1.57}, "Cu_atom_farthest_off_a_site": {"height_A": 0.09, "neighbours_A": {"Cu": [2.23, 2.29, 2.3, 2.31, 2.33, 2.34, 2.37, 2.38]}, "next_atom_beyond_those_A": 3.05, "Voronoi_volume_A3": 10.7, "from_the_nearest_Cu_site_A": 1.9}, "Al_to_that_A": 3.26, "host_atoms_well_off_their_sites": 1, "over_the_lowest_form_eV": {"r²SCAN": 0.01}}, {"form": "C", "Al": {"height_A": 2.36, "neighbours_A": {"Cu": [2.5, 2.52, 2.54, 2.55, 2.56, 2.58, 2.59, 2.63, 2.64, 2.65, 2.69, 2.75, 2.79]}, "next_atom_beyond_those_A": 3.64, "Voronoi_volume_A3": 12.2, "from_the_nearest_Cu_site_A": 0.06, "Bader_charge_e": 1.65}, "Cu_atom_farthest_off_a_site": {"height_A": 0.1, "neighbours_A": {"Cu": [2.23, 2.26, 2.29, 2.29, 2.33, 2.34, 2.36, 2.41]}, "next_atom_beyond_those_A": 2.91, "Voronoi_volume_A3": 10.6, "from_the_nearest_Cu_site_A": 1.92}, "Al_to_that_A": 4.9, "host_atoms_well_off_their_sites": 1, "over_the_lowest_form_eV": {"r²SCAN": 0.04}}, {"form": "D", "Al": {"height_A": 0.86, "neighbours_A": {"Cu": [2.41, 2.42, 2.43, 2.45, 2.46, 2.51, 2.54, 2.55, 2.68, 2.68, 2.99, 3.1]}, "next_atom_beyond_those_A": 3.56, "Voronoi_volume_A3": 12.3, "from_the_nearest_Cu_site_A": 0.2, "Bader_charge_e": 1.77}, "Cu_atom_farthest_off_a_site": {"height_A": 0.1, "neighbours_A": {"Cu": [2.23, 2.28, 2.29, 2.32, 2.32, 2.36, 2.36, 2.4]}, "next_atom_beyond_those_A": 3.01, "Voronoi_volume_A3": 10.7, "from_the_nearest_Cu_site_A": 1.92}, "Al_to_that_A": 4.48, "host_atoms_well_off_their_sites": 1, "over_the_lowest_form_eV": {"r²SCAN": 0.13}}, {"form": "E", "Al": {"height_A": 0.09, "neighbours_A": {"Cu": [2.25, 2.28, 2.31, 2.33, 2.35, 2.38, 2.43, 2.46]}, "next_atom_beyond_those_A": 2.84, "Voronoi_volume_A3": 10.9, "from_the_nearest_Cu_site_A": 1.93, "Bader_charge_e": 1.89}, "over_the_lowest_form_eV": {"r²SCAN": 0.36}}], "lowest_form_over_the_lowest_state_of_Al_here_eV": {"r²SCAN": 0.78, "PBEsol": 0.8, "RPBE": 0.7}, "main_hops": [{"hop": 1, "between_forms": ["E", "E"], "atoms_that_move_A": [["Al", 2.0]], "Al_at_the_top": {"height_A": 0.06, "neighbours_A": {"Cu": [2.23, 2.33, 2.34, 2.35, 2.35, 2.65, 2.66, 2.73, 2.74]}, "next_atom_beyond_those_A": 3.13, "Voronoi_volume_A3": 12.3, "Bader_charge_e": 1.81}, "top_over_its_two_ends_eV": {"r²SCAN": [0.2, 0.2]}, "top_over_the_lowest_form_eV": {"r²SCAN": 0.56}}, {"hop": 2, "between_forms": ["one that isn't listed", "one that isn't listed"], "atoms_that_move_A": [["Cu", 2.12], ["Cu", 2.02], ["Cu", 1.97]], "Cu_at_the_top": {"height_A": 0.88, "neighbours_A": {"Cu": [2.29, 2.31, 2.33, 2.34, 2.44, 2.51, 2.55, 2.69, 2.73, 2.74]}, "next_atom_beyond_those_A": 2.93, "Voronoi_volume_A3": 11.5, "Bader_charge_e": -0.03}, "top_over_the_lowest_form_eV": {"r²SCAN": 0.62}}, {"hop": 3, "between_forms": ["E", "one that isn't listed"], "atoms_that_move_A": [["Cu", 2.16], ["Cu", 2.15], ["Al", 1.98]], "Al_at_the_top": {"height_A": 0.06, "neighbours_A": {"Cu": [2.28, 2.28, 2.4, 2.52, 2.52, 2.54, 2.77, 2.81, 2.82]}, "next_atom_beyond_those_A": 2.88, "Voronoi_volume_A3": 12.8, "Bader_charge_e": 1.72}, "top_over_the_lowest_form_eV": {"r²SCAN": 0.66}}, {"hop": 4, "between_forms": ["one that isn't listed", "one that isn't listed"], "atoms_that_move_A": [["Al", 2.32], ["Cu", 2.29], ["Cu", 2.27]], "Al_at_the_top": {"height_A": 0.83, "neighbours_A": {"Cu": [2.37, 2.37, 2.39, 2.44, 2.46, 2.48, 2.59, 2.61, 2.73, 2.84, 2.85]}, "next_atom_beyond_those_A": 3.28, "Voronoi_volume_A3": 12.1, "Bader_charge_e": 1.76}, "top_over_the_lowest_form_eV": {"r²SCAN": 0.69}}, {"hop": 5, "between_forms": ["D", "E"], "atoms_that_move_A": [["Cu", 2.12], ["Cu", 2.02], ["Al", 1.85]], "Al_at_the_top": {"height_A": 0.11, "neighbours_A": {"Cu": [2.27, 2.3, 2.37, 2.39, 2.4, 2.47, 2.49, 2.51]}, "next_atom_beyond_those_A": 2.78, "Voronoi_volume_A3": 11.6, "Bader_charge_e": 1.85}, "top_over_its_two_ends_eV": {"r²SCAN": [0.58, 0.35]}, "top_over_the_lowest_form_eV": {"r²SCAN": 0.71}}], "lowest_route_along_[1-10]": {"hops_in_a_repeat": 2, "repeat_A": {"[1-10]": 2.53, "[11-6]": 0.0}, "highest_hop": 1, "migration_barrier_eV": {"r²SCAN": 0.56, "PBEsol": 0.52, "RPBE": 0.4}}, "lowest_route_along_[11-6]": {"hops_in_a_repeat": 12, "repeat_A": {"[1-10]": 0.0, "[11-6]": 11.02}, "highest_hop": 5, "migration_barrier_eV": {"r²SCAN": 0.71, "PBEsol": 0.68, "RPBE": 0.53}}}], "result": {"in the perfect crystal": {"carried_in_r²SCAN_by": "Al in place of Cu, with one Cu vacancy", "activation_energy_eV": {"r²SCAN": 1.88, "PBEsol": 1.98, "RPBE": 1.63}}, "along [1-10]": {"carried_in_r²SCAN_by": "Al in place of Cu, with one Cu vacancy", "activation_energy_eV": {"r²SCAN": 1.25, "PBEsol": 1.32, "RPBE": 1.03}}, "along [11-6]": {"carried_in_r²SCAN_by": "Al in place of Cu, with one Cu vacancy", "activation_energy_eV": {"r²SCAN": 1.31, "PBEsol": 1.35, "RPBE": 1.08}}, "segregation_energy_eV_negative_if_bound": {"r²SCAN": -0.12, "PBEsol": -0.14, "RPBE": -0.06}, "easiest_top_over_the_lowest_state_in_the_perfect_crystal_eV": {"r²SCAN": 1.13, "PBEsol": 1.18, "RPBE": 0.96}, "easiest_direction_less_the_perfect_crystal_eV": {"r²SCAN": -0.63, "PBEsol": -0.66, "RPBE": -0.61}, "agreement": "The methods agree on the sign. In r²SCAN, PBEsol and RPBE the activation energy is lower along the boundary. They span 0.05 eV, or 8% of the largest.", "with_the_segregation_energy_counted": {"about": "That difference plus the segregation energy is the change in the activation energy of the flux of Al, while it's dilute and in equilibrium with the perfect crystal. A strongly bound one soon fills its sites, and then gains less.", "easiest_direction_less_the_perfect_crystal_eV": {"r²SCAN": -0.75, "PBEsol": -0.8, "RPBE": -0.67}, "agreement": "The methods agree on the sign. In r²SCAN, PBEsol and RPBE that flux has a lower activation energy along the boundary. They span 0.13 eV, or 16% of the largest."}, "log10_rates": {"about": "The common logarithm of (kT/h) exp(−E/kT), per second, with that activation energy as E. The prefactor is assumed, and entropies and correlation are left out, so it may be off by a few powers of ten.", "at_100_C": {"easiest direction": {"r²SCAN": -4.0, "PBEsol": -4.9, "RPBE": -1.0, "spread": 3.9}, "perfect crystal": {"r²SCAN": -12.5, "PBEsol": -13.9, "RPBE": -9.1, "spread": 4.8}}, "at_400_C": {"easiest direction": {"r²SCAN": 3.8, "PBEsol": 3.3, "RPBE": 5.4, "spread": 2.1}, "perfect crystal": {"r²SCAN": -0.9, "PBEsol": -1.7, "RPBE": 0.9, "spread": 2.6}}}}, "structures": {"of": "Al in place of Cu, with one Cu vacancy, at the boundary, relaxed in r²SCAN", "cell_A": [[10.1135, 0.0, 0.0], [5.0567, 11.0209, 0.0], [0.0, 0.0, 23.4153]], "boundary_at_z_A": 11.71, "symbols": "Cu Cu Cu Cu Cu Cu Cu Cu Cu Cu Cu Cu Cu Cu Cu Cu Cu Cu Cu Cu Cu Cu Cu Cu Cu Cu Cu Cu Cu Cu Cu Cu Cu Cu Cu Cu Cu Cu Cu Cu Cu Cu Cu Cu Cu Cu Cu Cu Cu Cu Cu Cu Cu Cu Cu Cu Cu Cu Cu Cu Cu Cu Cu Cu Cu Cu Cu Cu Cu Cu Cu Cu Cu Cu Cu Cu Cu Cu Cu Cu Cu Cu Cu Cu Cu Cu Cu Cu Cu Cu Cu Cu Cu Cu Cu Cu Cu Cu Cu Cu Cu Cu Cu Cu Cu Cu Cu Cu Cu Cu Cu Cu Cu Cu Cu Cu Cu Cu Cu Cu Cu Cu Cu Cu Cu Cu Cu Cu Cu Cu Cu Cu Cu Cu Cu Cu Cu Cu Cu Cu Cu Cu Cu Cu Cu Cu Cu Cu Cu Cu Cu Cu Cu Cu Cu Cu Cu Cu Cu Cu Cu Cu Cu Cu Cu Cu Cu Cu Cu Cu Cu Cu Cu Cu Cu Cu Cu Cu Cu Cu Cu Cu Cu Cu Cu Cu Cu Cu Cu Cu Cu Cu Cu Cu Cu Cu Cu Cu Cu Cu Cu Cu Cu Cu Cu Cu Cu Cu Cu Cu Cu Cu Cu Cu Cu Cu Cu Cu Cu Cu Cu Cu Al", "lowest_form_A": [[1.26, 10.59, 0.04], [1.26, 7.37, 0.92], [0.0, 1.46, 1.1], [1.26, 3.48, 1.74], [0.0, 9.27, 1.76], [0.0, 3.76, 21.65], [1.26, 8.99, 21.68], [0.0, 6.97, 22.31], [1.26, 1.86, 22.49], [1.26, 5.08, 23.37], [3.79, 10.59, 0.04], [3.79, 7.37, 0.92], [2.53, 1.46, 1.1], [3.79, 3.48, 1.74], [2.53, 9.27, 1.76], [2.53, 3.76, 21.65], [3.79, 8.99, 21.68], [2.53, 6.97, 22.31], [3.79, 1.86, 22.49], [3.79, 5.08, 23.37], [6.32, 10.59, 0.04], [6.32, 7.37, 0.92], [5.06, 1.46, 1.1], [6.32, 3.48, 1.74], [5.06, 9.27, 1.76], [5.06, 3.76, 21.65], [6.32, 8.99, 21.68], [5.06, 6.97, 22.31], [6.32, 1.86, 22.49], [6.32, 5.08, 23.37], [8.85, 10.59, 0.04], [8.85, 7.37, 0.92], [7.58, 1.46, 1.1], [8.85, 3.48, 1.74], [7.58, 9.27, 1.76], [7.58, 3.76, 21.65], [8.85, 8.99, 21.68], [7.58, 6.97, 22.31], [8.85, 1.86, 22.49], [8.85, 5.08, 23.37], [-0.0, 5.63, 2.31], [1.26, 0.13, 2.72], [1.26, 7.7, 3.34], [-0.0, 2.15, 3.49], [1.26, 4.24, 4.11], [-0.0, 9.7, 4.28], [-0.0, 6.26, 4.92], [1.26, 0.69, 5.16], [-0.0, 2.74, 5.86], [1.26, 8.26, 5.85], [1.26, 4.8, 6.55], [-0.0, 10.27, 6.79], [-0.0, 6.83, 7.42], [1.26, 1.25, 7.62], [-0.0, 3.34, 8.24], [1.26, 8.82, 8.36], [1.26, 5.36, 8.95], [-0.01, 10.91, 9.41], [0.03, 7.21, 9.98], [1.26, 2.04, 10.02], [0.02, 4.1, 10.61], [1.25, 9.18, 10.74], [1.27, 0.38, 11.75], [1.27, 3.77, 12.64], [0.03, 9.46, 12.81], [0.01, 1.77, 13.43], [-0.0, 5.4, 14.06], [1.26, 10.88, 14.39], [1.26, 3.32, 15.04], [0.01, 8.86, 15.19], [1.26, 6.79, 15.78], [-0.0, 1.32, 15.96], [0.0, 4.76, 16.62], [1.26, 10.33, 16.84], [0.0, 8.27, 17.56], [1.26, 2.75, 17.55], [1.26, 6.21, 18.26], [0.0, 0.75, 18.48], [0.0, 4.18, 19.12], [1.26, 9.76, 19.29], [-0.0, 7.67, 19.93], [1.26, 2.19, 20.07], [1.26, 5.64, 20.69], [-0.0, 0.12, 21.1], [2.53, 5.63, 2.31], [3.79, 0.13, 2.72], [3.79, 7.7, 3.34], [2.53, 2.15, 3.49], [3.79, 4.24, 4.12], [2.53, 9.7, 4.28], [2.53, 6.26, 4.92], [3.79, 0.69, 5.16], [2.53, 2.74, 5.86], [3.79, 8.26, 5.86], [3.79, 4.81, 6.56], [2.53, 10.27, 6.79], [2.53, 6.83, 7.42], [3.79, 1.26, 7.62], [2.53, 3.34, 8.24], [3.79, 8.82, 8.38], [3.78, 5.37, 8.98], [2.53, 10.91, 9.41], [2.5, 7.22, 9.98], [3.78, 2.04, 10.02], [2.5, 4.09, 10.61], [3.78, 9.14, 10.78], [3.72, 5.95, 11.7], [3.81, 0.38, 11.76], [3.79, 3.67, 12.63], [2.49, 9.46, 12.81], [3.76, 7.51, 13.48], [2.52, 1.77, 13.43], [2.53, 5.4, 14.06], [3.78, 10.88, 14.38], [3.79, 3.31, 15.04], [2.52, 8.86, 15.19], [3.8, 6.78, 15.85], [2.53, 1.32, 15.96], [2.53, 4.76, 16.62], [3.79, 10.34, 16.84], [2.53, 8.27, 17.56], [3.79, 2.75, 17.55], [3.79, 6.2, 18.28], [2.53, 0.75, 18.48], [2.53, 4.18, 19.12], [3.79, 9.76, 19.29], [2.53, 7.67, 19.93], [3.79, 2.19, 20.07], [3.79, 5.64, 20.7], [2.53, 0.12, 21.1], [5.06, 5.63, 2.31], [6.32, 0.13, 2.72], [6.32, 7.7, 3.34], [5.06, 2.15, 3.49], [6.32, 4.24, 4.12], [5.06, 9.7, 4.29], [5.06, 6.26, 4.92], [6.32, 0.69, 5.15], [5.06, 2.74, 5.86], [6.32, 8.27, 5.86], [6.32, 4.81, 6.56], [5.06, 10.26, 6.8], [5.06, 6.83, 7.42], [6.32, 1.26, 7.61], [5.05, 3.34, 8.24], [6.32, 8.82, 8.38], [6.32, 5.37, 8.98], [5.06, 10.89, 9.43], [5.04, 7.23, 9.94], [6.32, 2.04, 10.02], [5.04, 4.09, 10.61], [6.32, 9.11, 10.79], [6.32, 5.96, 11.68], [6.32, 0.4, 11.77], [6.32, 3.67, 12.63], [5.05, 9.52, 12.81], [6.32, 7.52, 13.48], [5.06, 1.76, 13.45], [5.06, 5.38, 14.04], [6.32, 10.89, 14.39], [6.32, 3.31, 15.04], [5.05, 8.87, 15.19], [6.32, 6.78, 15.84], [5.06, 1.32, 15.97], [5.06, 4.75, 16.63], [6.32, 10.33, 16.84], [5.06, 8.28, 17.57], [6.32, 2.75, 17.56], [6.32, 6.2, 18.27], [5.06, 0.75, 18.49], [5.06, 4.18, 19.13], [6.32, 9.76, 19.3], [5.06, 7.67, 19.93], [6.32, 2.19, 20.07], [6.32, 5.64, 20.7], [5.06, 0.12, 21.1], [7.58, 5.63, 2.31], [8.85, 0.13, 2.72], [8.85, 7.7, 3.34], [7.58, 2.15, 3.49], [8.85, 4.24, 4.12], [7.58, 9.7, 4.29], [7.58, 6.26, 4.92], [8.85, 0.69, 5.16], [7.58, 2.74, 5.86], [8.85, 8.26, 5.86], [8.85, 4.81, 6.56], [7.58, 10.26, 6.8], [7.58, 6.83, 7.42], [8.85, 1.26, 7.62], [7.58, 3.34, 8.24], [8.85, 8.82, 8.38], [8.86, 5.37, 8.98], [7.58, 10.89, 9.42], [7.59, 7.23, 9.94], [8.85, 2.04, 10.02], [7.59, 4.09, 10.61], [8.85, 9.14, 10.78], [8.92, 5.95, 11.7], [8.84, 0.38, 11.76], [8.86, 3.67, 12.63], [7.59, 9.52, 12.81], [8.88, 7.51, 13.48], [7.59, 1.76, 13.45], [7.58, 5.38, 14.04], [8.86, 10.88, 14.38], [8.85, 3.31, 15.04], [7.59, 8.87, 15.2], [8.85, 6.78, 15.85], [7.58, 1.32, 15.97], [7.59, 4.75, 16.63], [8.85, 10.33, 16.84], [7.58, 8.28, 17.57], [8.85, 2.75, 17.55], [8.85, 6.2, 18.28], [7.58, 0.75, 18.49], [7.58, 4.18, 19.13], [8.85, 9.76, 19.29], [7.58, 7.67, 19.93], [8.85, 2.19, 20.07], [8.85, 5.64, 20.7], [7.58, 0.12, 21.1], [1.26, 7.08, 12.42]], "top_of_the_easiest_route_A": [[1.26, 10.59, 0.04], [1.26, 7.37, 0.92], [0.0, 1.46, 1.1], [1.26, 3.48, 1.74], [0.0, 9.27, 1.76], [0.0, 3.76, 21.65], [1.26, 8.99, 21.68], [0.0, 6.97, 22.31], [1.26, 1.86, 22.49], [1.26, 5.08, 23.37], [3.79, 10.59, 0.04], [3.79, 7.37, 0.92], [2.53, 1.46, 1.1], [3.79, 3.48, 1.74], [2.53, 9.27, 1.76], [2.53, 3.76, 21.65], [3.79, 8.99, 21.68], [2.53, 6.97, 22.31], [3.79, 1.86, 22.49], [3.79, 5.08, 23.37], [6.32, 10.59, 0.04], [6.32, 7.37, 0.92], [5.06, 1.46, 1.1], [6.32, 3.48, 1.74], [5.06, 9.27, 1.76], [5.06, 3.76, 21.65], [6.32, 8.99, 21.68], [5.06, 6.97, 22.31], [6.32, 1.86, 22.49], [6.32, 5.08, 23.37], [8.85, 10.59, 0.04], [8.85, 7.37, 0.92], [7.58, 1.46, 1.1], [8.85, 3.48, 1.74], [7.58, 9.27, 1.76], [7.58, 3.76, 21.65], [8.85, 8.99, 21.68], [7.58, 6.97, 22.31], [8.85, 1.86, 22.49], [8.85, 5.08, 23.37], [-0.0, 5.63, 2.31], [1.26, 0.12, 2.72], [1.26, 7.7, 3.34], [-0.0, 2.15, 3.49], [1.26, 4.24, 4.11], [-0.0, 9.68, 4.28], [-0.0, 6.25, 4.92], [1.26, 0.68, 5.14], [-0.0, 2.74, 5.86], [1.26, 8.25, 5.85], [1.26, 4.79, 6.55], [-0.01, 10.26, 6.78], [0.01, 6.8, 7.42], [1.26, 1.24, 7.58], [0.0, 3.33, 8.24], [1.25, 8.82, 8.34], [1.29, 5.34, 8.98], [-0.0, 10.88, 9.4], [0.02, 7.18, 9.95], [1.24, 1.98, 9.96], [0.03, 4.08, 10.63], [1.27, 0.38, 11.74], [1.27, 3.88, 12.67], [-0.0, 9.53, 12.82], [1.25, 7.44, 13.37], [0.03, 1.81, 13.41], [-0.03, 5.4, 14.12], [1.27, 10.92, 14.39], [1.26, 3.32, 15.06], [0.01, 8.88, 15.18], [1.25, 6.81, 15.85], [0.0, 1.33, 15.97], [0.0, 4.76, 16.65], [1.27, 10.34, 16.83], [-0.0, 8.29, 17.57], [1.26, 2.75, 17.56], [1.26, 6.22, 18.28], [-0.0, 0.75, 18.48], [0.0, 4.18, 19.14], [1.26, 9.76, 19.3], [-0.0, 7.68, 19.93], [1.26, 2.18, 20.07], [1.26, 5.64, 20.7], [-0.0, 0.12, 21.1], [2.53, 5.63, 2.31], [3.79, 0.12, 2.72], [3.79, 7.7, 3.34], [2.53, 2.15, 3.48], [3.79, 4.24, 4.11], [2.52, 9.69, 4.28], [2.53, 6.25, 4.9], [3.79, 0.68, 5.14], [2.52, 2.74, 5.84], [3.79, 8.26, 5.85], [3.79, 4.79, 6.55], [2.52, 10.27, 6.78], [2.53, 6.8, 7.38], [3.79, 1.23, 7.58], [2.52, 3.31, 8.21], [3.8, 8.83, 8.35], [3.76, 5.33, 8.99], [2.53, 10.91, 9.41], [2.53, 7.27, 9.81], [3.8, 1.97, 9.96], [2.52, 3.93, 10.59], [3.8, 9.14, 10.77], [2.52, 5.97, 11.81], [3.8, 0.38, 11.74], [3.78, 3.88, 12.67], [2.54, 9.5, 12.82], [3.82, 7.43, 13.35], [2.53, 1.84, 13.38], [2.53, 5.4, 14.22], [3.8, 10.92, 14.39], [3.8, 3.32, 15.06], [2.53, 8.85, 15.16], [3.81, 6.81, 15.85], [2.53, 1.34, 15.96], [2.53, 4.76, 16.67], [3.79, 10.34, 16.83], [2.53, 8.28, 17.56], [3.8, 2.75, 17.56], [3.8, 6.22, 18.28], [2.53, 0.75, 18.48], [2.53, 4.18, 19.14], [3.79, 9.76, 19.29], [2.53, 7.68, 19.93], [3.79, 2.18, 20.08], [3.79, 5.64, 20.7], [2.53, 0.12, 21.1], [5.06, 5.63, 2.32], [6.32, 0.13, 2.72], [6.32, 7.69, 3.34], [5.05, 2.15, 3.49], [6.32, 4.24, 4.12], [5.06, 9.69, 4.28], [5.05, 6.25, 4.92], [6.32, 0.68, 5.15], [5.05, 2.74, 5.86], [6.32, 8.24, 5.86], [6.32, 4.8, 6.56], [5.06, 10.26, 6.78], [5.04, 6.81, 7.44], [6.31, 1.25, 7.61], [5.05, 3.33, 8.23], [6.32, 8.79, 8.38], [6.3, 5.34, 8.99], [5.05, 10.88, 9.4], [5.02, 7.2, 9.96], [6.32, 2.04, 10.01], [5.02, 4.07, 10.63], [6.31, 9.1, 10.79], [6.25, 5.95, 11.7], [6.33, 0.41, 11.76], [6.31, 3.7, 12.64], [5.06, 9.52, 12.81], [6.33, 7.53, 13.48], [5.03, 1.81, 13.41], [5.1, 5.4, 14.12], [6.33, 10.94, 14.38], [6.33, 3.31, 15.05], [5.05, 8.88, 15.17], [6.33, 6.8, 15.86], [5.06, 1.33, 15.97], [5.06, 4.77, 16.65], [6.32, 10.35, 16.83], [5.06, 8.29, 17.56], [6.32, 2.75, 17.56], [6.32, 6.21, 18.28], [5.06, 0.75, 18.49], [5.06, 4.18, 19.13], [6.32, 9.77, 19.3], [5.06, 7.68, 19.93], [6.32, 2.19, 20.07], [6.32, 5.64, 20.7], [5.06, 0.12, 21.1], [7.58, 5.63, 2.31], [8.85, 0.13, 2.72], [8.85, 7.69, 3.34], [7.58, 2.15, 3.49], [8.85, 4.24, 4.12], [7.58, 9.68, 4.29], [7.58, 6.25, 4.92], [8.85, 0.68, 5.15], [7.58, 2.74, 5.86], [8.85, 8.24, 5.86], [8.85, 4.79, 6.56], [7.58, 10.24, 6.8], [7.58, 6.8, 7.43], [8.85, 1.25, 7.61], [7.58, 3.33, 8.24], [8.84, 8.79, 8.38], [8.86, 5.34, 8.98], [7.58, 10.85, 9.4], [7.57, 7.19, 9.96], [8.84, 2.04, 10.01], [7.58, 4.1, 10.63], [8.84, 9.08, 10.8], [8.88, 5.96, 11.71], [8.86, 0.4, 11.76], [8.86, 3.7, 12.64], [7.58, 9.54, 12.81], [8.84, 7.54, 13.49], [7.59, 1.78, 13.44], [7.59, 5.4, 14.04], [8.85, 10.94, 14.38], [8.85, 3.32, 15.05], [7.59, 8.9, 15.2], [8.84, 6.8, 15.86], [7.59, 1.33, 15.98], [7.59, 4.77, 16.63], [8.85, 10.35, 16.84], [7.59, 8.29, 17.57], [8.85, 2.76, 17.56], [8.85, 6.21, 18.28], [7.59, 0.75, 18.48], [7.59, 4.18, 19.13], [8.85, 9.77, 19.3], [7.58, 7.68, 19.93], [8.85, 2.19, 20.07], [8.85, 5.64, 20.7], [7.58, 0.12, 21.1], [1.26, 9.11, 10.8]]}, "run_times": ["search for forms and paths on the learned potential PET-MAD, 22 runs (107 to 225 atoms): 2 to 5,005 s each on 8 vCPUs (AMD EPYC, Intel Xeon).", "search for forms and paths on the learned potential PET-MAD, 2 runs (223 to 225 atoms): 4,453 to 7,676 s each on 16 vCPUs (AMD EPYC).", "r²SCAN relaxations of forms, paths and saddles in the DFT code, 88 runs (223 to 225 atoms): 101 to 2,028 s each on 16 vCPUs (AMD EPYC, AMD EPYC 9755, Intel Xeon, Intel Xeon 6975P-C, Intel Xeon Platinum 8375C).", "r²SCAN single point, with a search for lower electronic states, in the DFT code, 31 runs (107 to 225 atoms): 43 to 75 s each on one H100.", "PBEsol stresses of the perfect crystal, for its lattice, in the DFT code (1 atoms): 4 s on 16 vCPUs (AMD EPYC).", "PBEsol single point, with a search for lower electronic states, in the DFT code, 11 runs (223 to 225 atoms): 35 to 48 s each on one H100.", "RPBE stresses of the perfect crystal, for its lattice, in the DFT code (1 atoms): 5 s on 16 vCPUs (AMD EPYC).", "RPBE single point, with a search for lower electronic states, in the DFT code, 11 runs (223 to 225 atoms): 34 to 39 s each on one H100.", "r²SCAN single point, with a search for lower electronic states, in the DFT code, 5 runs (107 to 224 atoms): 30 to 56 s each on one H200.", "PBEsol single point, with a search for lower electronic states, in the DFT code (224 atoms): 35 s on one H200.", "RPBE single point, with a search for lower electronic states, in the DFT code (224 atoms): 37 s on one H200.", "r²SCAN relaxations of forms, paths and saddles in the DFT code, 8 runs (107 to 108 atoms): 97 to 443 s each on 8 vCPUs (AMD EPYC).", "PBEsol single point, with a search for lower electronic states, in the DFT code, 5 runs (107 to 108 atoms): 311 to 351 s each on 8 vCPUs (AMD EPYC).", "RPBE single point, with a search for lower electronic states, in the DFT code, 5 runs (107 to 108 atoms): 339 to 349 s each on 8 vCPUs (AMD EPYC).", "r²SCAN single point, with a search for lower electronic states, in the DFT code (108 atoms): 371 s on 16 vCPUs (AMD EPYC)."]}